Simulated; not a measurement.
{"formula": "Ni5Al3Ge2", "space_group": "Cmcm", "property": "Bader charges", "method": {"name": "r²SCAN, with Bader's analysis of the density", "program": "our DFT code", "known_error": "In our tests on over 100 crystals, our DFT code's and VASP's mean charges of an element differed by 0.01 e in the median, and by about 0.3 e at most, in perchlorates, where our DFT code's match a calculation with all the electrons."}, "notes": ["Sites are numbered by element in the order of the structure's list, and are given only where an element's atoms differ by 0.05 e or more.", "A Bader charge is not an oxidation state: in a salt it's usually smaller, and in an alloy it also counts how the atoms share the space.", "Our own script averages the atoms' charges, and gives any maximum of the density on a bond between two like atoms of a non-metal or metalloid to those atoms.", "Electrons between the atoms, as in an electride, count as an atom's unless the density has a maximum there."], "structure": {"cell": {"a": 3.865, "b": 12.003, "c": 10.923}, "sites": [["Ni", "4c", 0, 0.3377, 0.25], ["Ni", "8f", 0, 0.1587, 0.1312], ["Ni", "8f", 0, 0.4826, 0.6311], ["Al", "4a", 0, 0, 0], ["Al", "8f", 0, 0.3315, 0.0191], ["Ge", "4c", 0, 0.7101, 0.25], ["Ge", "4c", 0, 0.9607, 0.25]], "relaxed_in": "r²SCAN", "starting_structure": "a guess, made by putting other elements into another crystal's structure, and relaxing or resizing it with learned potentials"}, "values": {"mean_charges_e": {"Ni": -1.13, "Al": 1.86, "Ge": 0.03}, "charges_of_unlike_sites_e": {"Ni1": -0.47, "Ni2": -1.45, "Ni3": -1.14, "Al1": 1.96, "Al2": 1.81, "Ge1": 0.09, "Ge2": -0.02}, "mean_basin_volumes_Å3": {"Ni": 15.4, "Al": 6.6, "Ge": 14.9}}, "ground_state": {"method": "r²SCAN", "program": "our DFT code", "energy_above_hull_meV_per_atom": 39, "magnetic_order": "none"}, "run_times": {"this_property": ["Our DFT code, r²SCAN single point with Bader charges (20 atoms, 432 k-points): 37 s on 16 vCPUs (Intel Xeon)."]}}